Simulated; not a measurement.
{"material": "amorphous Si₈₂Ta₁₈ oxynitride with 11% N", "family": "silicate, aluminate and oxynitride glasses", "design": {"Al": 0, "Mg": 0, "Sr": 0, "La": 0, "Y": 0, "Sc": 0, "Ta": 18, "Ti": 0, "nitrogen": 11}, "nominal_atomic_percent": {"Si": 27.51, "Ta": 6.04, "O": 59.15, "N": 7.31}, "method": "One small cell of this glass, which a learned potential quenched from the melt. r²SCAN in the DFT code relaxed the atoms without spin, in a cell whose volume the potential had set, and HSE06 was run on the result. A gap lies between a cell's highest filled and lowest empty levels at Γ, so tail and defect states count. The formation energy is from the elements' crystals and O₂ and N₂ molecules, with no correction. The quench is many orders of magnitude faster than any real melt's, and the glass has no hydrogen or pores, so a deposited film may be denser or lighter. This composition may crystallise, unmix or lose nitrogen when it is really melted.", "check_against_measurements": "None of these values has been checked against measurements.", "atoms_in_the_cell": {"N": 7, "O": 48, "Si": 23, "Ta": 5}, "shows_crystalline_order": false, "formation_energy_ev_per_atom": -2.624, "r2scan_gap_ev": 3.554, "hse06_gap_ev": 4.529, "relaxation": {"converged": true, "steps": 8, "energy_change_ev": -0.177, "largest_force_left_ev_per_angstrom": 0.017}, "structure_from_the_learned_potential": {"cubic_cell_side_angstrom": 10.721, "positions_angstrom": {"N": [[9.472, 3.872, 8.399], [7.616, 5.093, 3.453], [3.662, 8.24, 5.524], [8.256, 7.291, 4.371], [5.049, 3.442, 7.525], [2.495, 2.308, 5.934], [9.204, 4.992, 0.214]], "O": [[5.803, 8.698, 1.064], [6.175, 5.569, 5.788], [7.646, 1.318, 1.494], [0.945, 8.818, 4.55], [9.283, 6.523, 8.522], [3.826, 10.555, 10.203], [8.721, 7.257, 1.657], [6.302, 3.501, 1.579], [6.091, 9.62, 9.279], [4.936, 7.734, 3.283], [10.337, 5.804, 3.118], [4.825, 4.413, 3.517], [4.938, 0.875, 8.055], [8.003, 9.799, 0.315], [3.704, 7.282, 0.871], [6.413, 9.095, 5.068], [3.825, 9.127, 8.092], [7.385, 1.921, 7.754], [5.154, 1.096, 1.589], [2.059, 6.727, 3.756], [0.43, 0.823, 4.571], [9.489, 0.022, 8.726], [2.488, 3.504, 8.387], [7.928, 9.821, 3.063], [1.25, 0.093, 10.284], [8.704, 5.263, 6.156], [4.467, 10.244, 3.717], [9.229, 9.681, 5.285], [2.829, 2.214, 10.69], [3.185, 4.84, 10.578], [5.837, 6.015, 1.615], [1.672, 7.086, 6.48], [9.931, 10.712, 1.463], [0.802, 3.828, 10.331], [0.988, 10.462, 6.594], [2.416, 7.013, 9.301], [1.839, 4.312, 3.121], [10.571, 1.987, 6.889], [7.325, 7.441, 10.055], [4.635, 6.196, 7.76], [7.061, 5.084, 8.183], [3.397, 4.602, 5.911], [2.726, 0.245, 1.775], [9.549, 2.158, 10.139], [6.113, 2.197, 10.031], [1.406, 6.239, 1.185], [3.662, 1.993, 3.493], [10.359, 8.322, 10.37]], "Si": [[2.339, 3.583, 9.996], [6.165, 4.748, 2.585], [5.877, 2.17, 8.387], [3.334, 3.351, 7.02], [7.617, 5.808, 5.055], [6.75, 8.855, 10.512], [1.096, 1.334, 6.03], [8.33, 10.618, 1.743], [7.956, 8.967, 4.478], [5.058, 7.412, 1.725], [4.875, 8.846, 4.473], [2.099, 7.753, 5.015], [8.661, 5.22, 7.796], [8.796, 6.353, 2.985], [2.631, 6.371, 0.08], [4.029, 0.65, 2.671], [4.654, 10.243, 8.883], [2.645, 0.619, 0.204], [0.119, 10.035, 5.214], [5.714, 5.049, 7.287], [9.926, 3.787, 10.068], [1.189, 5.798, 2.75], [6.293, 2.042, 0.946]], "Ta": [[9.068, 6.78, 10.476], [3.245, 7.439, 7.541], [3.224, 3.649, 4.217], [10.23, 10.161, 10.361], [9.222, 1.922, 8.213]]}}, "structure_relaxed_by_dft": {"cubic_cell_side_angstrom": 10.721, "positions_angstrom": {"N": [[9.464, 3.857, 8.403], [7.638, 5.102, 3.464], [3.677, 8.255, 5.546], [8.238, 7.312, 4.375], [5.014, 3.454, 7.529], [2.476, 2.323, 5.929], [9.175, 4.991, 0.183]], "O": [[5.817, 8.668, 1.06], [6.161, 5.581, 5.773], [7.624, 1.269, 1.433], [0.933, 8.794, 4.584], [9.275, 6.504, 8.521], [3.855, 10.553, 10.206], [8.714, 7.267, 1.65], [6.337, 3.486, 1.585], [6.119, 9.623, 9.291], [4.994, 7.753, 3.318], [10.343, 5.853, 3.146], [4.853, 4.383, 3.532], [4.94, 0.882, 8.045], [8.046, 9.724, 0.304], [3.704, 7.258, 0.951], [6.422, 9.142, 5.098], [3.847, 9.151, 8.077], [7.357, 1.969, 7.743], [5.124, 1.115, 1.612], [2.092, 6.736, 3.771], [0.456, 0.792, 4.546], [9.447, 0.034, 8.751], [2.455, 3.56, 8.381], [7.919, 9.815, 3.061], [1.268, 0.073, 10.26], [8.701, 5.284, 6.146], [4.438, 10.257, 3.732], [9.235, 9.711, 5.29], [2.826, 2.197, 10.638], [3.189, 4.825, 10.618], [5.85, 5.993, 1.645], [1.717, 7.094, 6.507], [9.923, 10.698, 1.459], [0.802, 3.858, 10.356], [0.982, 10.474, 6.597], [2.462, 7.003, 9.349], [1.84, 4.34, 3.13], [10.515, 1.965, 6.809], [7.283, 7.371, 10.038], [4.641, 6.218, 7.745], [7.055, 5.061, 8.154], [3.382, 4.599, 5.897], [2.719, 0.223, 1.758], [9.621, 2.127, 10.095], [6.076, 2.187, 10.036], [1.395, 6.242, 1.196], [3.55, 1.989, 3.462], [10.377, 8.337, 10.314]], "Si": [[2.329, 3.595, 9.997], [6.198, 4.724, 2.599], [5.859, 2.19, 8.39], [3.294, 3.365, 7.017], [7.607, 5.821, 5.055], [6.775, 8.808, 10.507], [1.09, 1.333, 5.998], [8.329, 10.58, 1.721], [7.962, 8.99, 4.494], [5.086, 7.402, 1.762], [4.889, 8.871, 4.5], [2.121, 7.763, 5.031], [8.661, 5.21, 7.778], [8.795, 6.389, 2.985], [2.658, 6.356, 0.128], [3.992, 0.654, 2.675], [4.691, 10.248, 8.887], [2.652, 0.61, 0.189], [0.128, 10.032, 5.228], [5.706, 5.052, 7.266], [9.931, 3.774, 10.061], [1.186, 5.834, 2.77], [6.276, 2.031, 0.941]], "Ta": [[9.064, 6.771, 10.461], [3.249, 7.456, 7.579], [3.224, 3.66, 4.203], [10.233, 10.167, 10.355], [9.206, 1.914, 8.16]]}}, "run_times": ["a learned potential's quench at 7 K/ps in LAMMPS, 4 melts to a run, 4 runs (399 to 402 atoms): 4,337 to 4,388 s each on 4 vCPUs (AMD EPYC).", "a learned potential's quench of 6 small cells in LAMMPS (78 atoms): 231 s on 4 vCPUs (AMD EPYC).", "r²SCAN relaxation, 6 runs (77 to 83 atoms): 24 to 78 s each on 16 vCPUs (AMD EPYC, Intel Xeon).", "r²SCAN single point, 6 runs (77 to 83 atoms): 6 to 13 s each on 16 vCPUs (AMD EPYC).", "HSE06 single point, 6 runs (77 to 83 atoms): 30 to 66 s each on 16 vCPUs (AMD EPYC)."]}